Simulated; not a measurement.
{"material": "P6₃/mmc Mg(10-10) on Pnma Sr₂Si(100)", "family": "metals on semiconductors and insulators", "design": {"substrate": "Sr2Si", "film": "Mg", "fit": 1}, "method": "One abrupt interface between two stoichiometric slabs in vacuum, at 0 K, with the film strained to the substrate. Indices are on the axes of each space group's standard setting. Each crystal was relaxed beforehand in r²SCAN+rVV10 in VASP. The learned potential PET-MAD ranked its faces and endings, and with D3 chose the arrangement, and but for magnetic metals and some other magnets set the film's thinning and inner displacements and each slab's far face, which DFT holds as they are. r²SCAN+rVV10 in our DFT code (PAW, 480 eV, dipole correction) relaxed up to 6 Å on each side of the interface, and the same atoms of each slab alone, for up to three pairs of endings. The values are those of the pair with the highest work of separation less the cost of its two cuts, which is the potential's less what the bare slabs gain in DFT. Band edges are those of the unstrained bulk crystals in HSE06, plus any spin–orbit shift from r²SCAN in VASP, lined up by the atoms' potentials in each slab's middle, and followed to the interface along any field there.", "check_against_measurements": {"summary": "The barriers were compared with published measurements on 249 pairs, whatever face was measured and with a pair's two barriers related by its measured gap, and were 0.45 eV off for electrons and 0.53 for holes (root mean square), with the largest misses on wide gaps. Their differences between two substrates under one metal beat predicting none, though for electrons only narrowly without the gaps of over 5 eV, but those between two metals on one substrate didn't: they were 0.44 eV off against 0.38, though 70% of those measured at 0.2 eV or more had the right sign. The works were compared with those of 62 pairs, mostly from liquid drops on ceramics or glass and then raised by 28% (the median by which the solid metals' calculated surface energies exceed their liquids' measured surface tensions), and were 0.76 J/m² too high on average, most of all on nitrides, SiC and diamond, and their differences were worse than predicting none (1.04 against 0.54 J/m²). The dipole is unchecked. Where two metals' barriers were calculated to differ by 0.65 eV or more, the measured difference was typically a third of that, so a ranking of metals is the calculation's, and may not hold in real contacts. The 25 electron barriers that were calculated at 0.6 eV or less, with 1.5 eV or more for holes, were 0.5 eV too low on average. About a fifth of the library was added after this comparison: most of its magnets, ordered alloys and semimetals, every crystal of over 24 atoms, and those with Pr, Nd or a noble gas. Eleven electron barriers with those metals, seven of them Cr's, were then 0.77 eV off, or 0.43 without Cr on BN, which was 2.2 eV too low. Three more were stopped unfinished.", "properties": {"electron barrier": {"bar": "missed, with an error in a change of substrate of 0.63 eV, against a bar of 0.40 and 1.31 for predicting no change", "least_change_taken_as_resolved": "0.65 eV"}, "hole barrier": {"bar": "missed, with an error in a change of substrate of 0.80 eV, against a bar of 0.40 and 1.71 for predicting no change", "least_change_taken_as_resolved": "0.8 eV"}}, "failed": {"a barrier's change between two metals on one substrate": "an error of 0.44 eV, against a bar of 0.40 and 0.38 for predicting no change", "work of separation": "an error in a change of 1.04 J/m², against a bar of 0.45 and 0.54 for predicting no change"}}, "known_limit": "Against measurements of liquid metals on crystals with a gap, this method's works of separation did worse than predicting no change. They are those of ideal, clean faces, and can be many times the measured ones, above all on diamond, SiC and nitrides.", "warnings": ["Nothing tests how far the two crystals would react in time, or whether this interface could be grown. Other faces, endings or oxygen contents can give very different values."], "caution": "Some of these results are doubtful; see the notes after them.", "substrate": {"formula": "Sr2Si", "space_group": "Pnma", "lattice_lengths_A": [8.091, 5.12, 9.56], "face": "(100)", "cells_in_the_ending": 1, "outer_planes_before_relaxing": "Sr, Sr at 1.1 Å, Si₂ at 1.9 Å, Sr at 2.7 Å", "on_the_relaxed_bare_face": "each element's outermost atom lies at a depth of 0.0 Å for Sr and 1.2 Å for Si", "hse06_gap_eV": 0.79, "r2scan_rvv10_gap_without_spin_orbit_coupling_eV": 0.59, "spin_orbit_coupling_included": true, "bare_ionisation_energy_eV": 2.44, "bare_electron_affinity_eV": 1.65}, "film": {"formula": "Mg", "space_group": "P6_3/mmc", "lattice_lengths_A": [3.142, 3.142, 5.236], "face": "(10-10)", "cells_in_the_ending": 1, "outer_planes_before_relaxing": "Mg, Mg at 0.9 Å, Mg at 2.7 Å", "note": "The lattice lengths are the unstrained crystal's, and the bare levels the strained film's.", "bare_work_function_eV": 3.65}, "fit": "3 cells of Mg(10-10) on 1 of Sr₂Si(100), with [0001] along [010], in 49.0 Å² and 66 atoms; the film is strained by +1.4% and −2.2% in the plane and +0.0% along its normal", "values": {"electron_barrier_eV": 0.13, "hole_barrier_eV": 0.66, "work_of_separation_J_per_m2": 0.95, "shortest_distance_across_A": 3.01, "interface_dipole_eV": 1.88}, "standard_errors": {}, "definitions": {"electron_barrier_eV": "The substrate's conduction edge less the Fermi level.", "hole_barrier_eV": "The Fermi level less the substrate's valence edge.", "work_of_separation_J_per_m2": "The energy to part the interface into two relaxed slabs, with the film still strained.", "shortest_distance_across_A": "The shortest distance between an atom of the substrate and one of the film.", "interface_dipole_eV": "How far joining raises the film's levels against the substrate's, from where a common vacuum level puts them."}, "search": ["the learned potential PET-MAD, with D3's dispersion, relaxed 32 placings, and has a work of separation of 1.00 J/m² for this one", "Sr₂Si ends, before relaxing and in one cell of its face, in Sr, Sr at 1.1 Å, Si₂ at 1.9 Å, Sr at 2.7 Å", "Mg ends, before relaxing and in one cell of its face, in Mg, Mg at 0.9 Å, Mg at 2.7 Å"], "other_endings": [], "bonding": "shortest distance across 3.01 Å (Mg–Si, the film's atom first); contacts within 1.17 times their covalent radii and 0.7 Å of both atoms' shortest: Mg–Sr 18.4 per nm² at 3.34–3.71 Å", "structure": {"cell_A": [[5.12, 0.0, 0.0], [0.0, 9.56, 0.0], [0.0, 0.0, 50.4]], "symbols": "Sr Sr Si Si Sr Sr Sr Sr Si Si Sr Sr Sr Sr Si Si Sr Sr Sr Sr Si Si Sr Sr Sr Sr Si Si Sr Sr Sr Sr Si Si Sr Sr Mg Mg Mg Mg Mg Mg Mg Mg Mg Mg Mg Mg Mg Mg Mg Mg Mg Mg Mg Mg Mg Mg Mg Mg Mg Mg Mg Mg Mg Mg", "substrate_atoms": 36, "positions_from_the_learned_potential_A": [[1.28, 7.68, 6.73], [1.28, 3.75, 7.23], [3.84, 5.83, 8.0], [1.28, 0.95, 8.42], [3.84, 8.96, 9.08], [3.85, 3.1, 10.06], [1.29, 6.44, 10.4], [1.28, 0.73, 11.57], [3.84, 8.58, 12.28], [1.28, 3.8, 12.34], [3.84, 5.52, 13.1], [3.84, 1.68, 14.18], [1.28, 7.88, 14.49], [1.28, 4.04, 15.56], [3.84, 5.76, 16.32], [1.28, 0.98, 16.38], [3.84, 8.82, 17.15], [3.84, 3.1, 18.22], [1.28, 6.46, 18.53], [1.28, 0.74, 19.61], [3.84, 8.58, 20.37], [1.28, 3.8, 20.43], [3.84, 5.52, 21.19], [3.84, 1.68, 22.27], [1.28, 7.88, 22.58], [1.28, 4.04, 23.65], [3.84, 5.76, 24.42], [1.28, 0.98, 24.47], [3.84, 8.81, 25.19], [3.84, 3.1, 26.26], [1.37, 6.43, 26.67], [1.23, 0.61, 27.69], [3.73, 8.55, 28.37], [1.4, 3.73, 28.59], [4.01, 5.64, 29.38], [3.93, 1.89, 29.9], [4.0, 2.95, 43.67], [1.44, 1.35, 42.89], [4.0, 1.36, 40.97], [1.44, 9.32, 40.13], [3.99, 2.95, 38.27], [1.43, 1.36, 37.36], [4.01, 1.37, 35.49], [1.46, 9.24, 34.65], [4.01, 3.19, 32.94], [1.46, 1.4, 32.19], [4.0, 6.13, 43.67], [1.44, 4.54, 42.89], [4.0, 4.54, 40.97], [1.44, 2.95, 40.13], [3.99, 6.14, 38.27], [1.43, 4.54, 37.36], [3.99, 4.62, 35.59], [1.44, 3.02, 34.69], [3.96, 6.24, 32.74], [1.44, 4.44, 31.46], [4.0, 9.32, 43.67], [1.44, 7.73, 42.89], [4.0, 7.73, 40.97], [1.44, 6.14, 40.13], [3.99, 9.32, 38.27], [1.43, 7.73, 37.36], [4.0, 7.73, 35.52], [1.41, 6.12, 34.48], [4.08, 9.32, 32.77], [1.92, 8.2, 30.73]], "relaxed_positions_A": [[1.28, 7.68, 6.73], [1.28, 3.75, 7.23], [3.84, 5.83, 8.0], [1.28, 0.95, 8.42], [3.84, 8.96, 9.08], [3.85, 3.1, 10.06], [1.29, 6.44, 10.4], [1.28, 0.73, 11.57], [3.84, 8.58, 12.28], [1.28, 3.8, 12.34], [3.84, 5.52, 13.1], [3.84, 1.68, 14.18], [1.28, 7.88, 14.49], [1.28, 4.04, 15.56], [3.84, 5.76, 16.32], [1.28, 0.98, 16.38], [3.84, 8.82, 17.15], [3.84, 3.1, 18.22], [1.28, 6.46, 18.53], [1.28, 0.74, 19.61], [3.84, 8.58, 20.37], [1.28, 3.8, 20.43], [3.84, 5.52, 21.19], [3.84, 1.68, 22.27], [1.28, 7.88, 22.58], [1.28, 4.04, 23.65], [3.84, 5.76, 24.42], [1.28, 0.98, 24.47], [3.84, 8.79, 25.19], [3.85, 3.1, 26.27], [1.37, 6.43, 26.71], [1.24, 0.59, 27.69], [3.74, 8.54, 28.34], [1.39, 3.71, 28.6], [4.01, 5.65, 29.41], [3.92, 1.88, 29.9], [4.01, 2.97, 43.82], [1.45, 1.37, 43.05], [4.0, 1.38, 41.12], [1.44, 9.34, 40.28], [4.0, 2.97, 38.42], [1.44, 1.38, 37.51], [4.01, 1.38, 35.61], [1.47, 9.28, 34.74], [4.0, 3.15, 32.99], [1.45, 1.39, 32.22], [4.01, 6.15, 43.82], [1.45, 4.56, 43.05], [4.0, 4.56, 41.12], [1.44, 2.97, 40.28], [4.0, 6.16, 38.42], [1.44, 4.56, 37.51], [3.99, 4.62, 35.67], [1.45, 3.03, 34.76], [3.97, 6.24, 32.8], [1.44, 4.43, 31.52], [4.01, 9.34, 43.82], [1.45, 7.75, 43.05], [4.0, 7.75, 41.12], [1.44, 6.16, 40.28], [4.0, 9.34, 38.42], [1.44, 7.75, 37.51], [4.01, 7.74, 35.62], [1.42, 6.14, 34.55], [4.07, 9.34, 32.84], [1.89, 8.2, 30.77]], "largest_force_eV_per_A": 0.013}, "notes_on_the_results": {"warnings": ["The joined cell has rearranged, moving an atom of Mg in Mg by 1.4 Å, and another search could end elsewhere."]}, "run_times": ["structure search with the learned potential PET-MAD and D3 (66 atoms): 144 s on 16 vCPUs (AMD EPYC).", "r²SCAN+rVV10 potentials and edges of a bulk crystal in our DFT code (12 atoms): 6 s on 16 vCPUs (AMD EPYC).", "HSE06 band edges of a bulk crystal in our DFT code (12 atoms): 10 s on 16 vCPUs (AMD EPYC).", "r²SCAN+rVV10 relaxation of a slab in our DFT code, 3 runs (30 to 66 atoms): 17 to 138 s each on 16 vCPUs (AMD EPYC).", "r²SCAN+rVV10 single point of a slab in our DFT code, 3 runs (30 to 66 atoms): 17 to 190 s each on 16 vCPUs (Intel Xeon)."]}